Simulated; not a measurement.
{"formula": "Sr3TcH7", "space_group": "P6_3/mmc", "property": "Bader charges", "method": {"name": "r²SCAN, with Bader's analysis of the density", "program": "our DFT code", "known_error": "In our tests on over 100 crystals, our DFT code's and VASP's mean charges of an element differed by 0.01 e in the median, and by about 0.3 e at most, in perchlorates, where our DFT code's match a calculation with all the electrons."}, "notes": ["Sites are numbered by element in the order of the structure's list, and are given only where an element's atoms differ by 0.05 e or more.", "A Bader charge is not an oxidation state: in a salt it's usually smaller, and in an alloy it also counts how the atoms share the space.", "Our own script averages the atoms' charges, and gives any maximum of the density on a bond between two like atoms of a non-metal or metalloid to those atoms.", "The remaining notes are on the crystal's structure and ground state.", "The gap in r²SCAN is typically 20 to 30% too narrow, by our tests."], "values": {"mean_charges_e": {"Sr": 1.47, "Tc": 0.09, "H": -0.64}, "charges_of_unlike_sites_e": {"Sr1": 1.53, "Sr2": 1.44, "H1": -0.78, "H2": -0.62}, "mean_basin_volumes_Å3": {"Sr": 19.9, "Tc": 17.9, "H": 12.3}}, "structure": {"cell": {"a": 5.473, "c": 12.898}, "sites": [["Sr", "2b", 0, 0, 0.25], ["Sr", "4f", "1/3", "2/3", 0.0622], ["Tc", "2a", 0, 0, 0], ["H", "2c", "1/3", "2/3", 0.25], ["H", "12k", 0.1523, 0.3046, 0.5839]], "relaxed_in": "r²SCAN", "starting_structure": "a guess, made by putting other elements into a known structure and scaling its cell"}, "ground_state": {"method": "r²SCAN", "program": "our DFT code", "energy_above_hull_meV_per_atom": 3, "magnetic_order": "none"}, "notes_on_the_results": {"notes": ["The basins leave out 2% of the cell, where the density is under 0.001 electrons per bohr³."]}, "run_times": {"this_property": ["Our DFT code, r²SCAN single point with Bader charges (22 atoms, 147 k-points): 25 s on 4 vCPUs (Intel Xeon)."]}}